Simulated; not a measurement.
{"formula": "CuTiPSe5", "space_group": "P-1", "property": "Bader charges", "method": {"name": "r²SCAN+rVV10, with Bader's analysis of the density", "program": "our DFT code", "known_error": "In our tests on over 100 crystals, our DFT code's and VASP's mean charges of an element differed by 0.01 e in the median, and by about 0.3 e at most, in perchlorates, where our DFT code's match a calculation with all the electrons."}, "notes": ["Sites are numbered by element in the order of the structure's list, and are given only where an element's atoms differ by 0.05 e or more.", "A Bader charge is not an oxidation state: in a salt it's usually smaller, and in an alloy it also counts how the atoms share the space.", "Our own script averages the atoms' charges, and gives any maximum of the density on a bond between two like atoms of a non-metal or metalloid to those atoms.", "The remaining notes are on the crystal's structure and ground state.", "r²SCAN+rVV10 puts Cu's and Ag's filled d levels too high, so such a compound's gap is typically 0.6 to 1.1 eV too narrow, and can close."], "structure": {"cell": {"a": 7.29, "b": 7.202, "c": 15.276, "alpha": 78.32, "beta": 89.96, "gamma": 76.75}, "sites": [["Cu", "2i", 0.0355, 0.3471, 0.3714], ["Cu", "2i", 0.447, 0.732, 0.8628], ["Ti", "2i", 0.2256, 0.4997, 0.4998], ["Ti", "2i", 0.2727, 0.5028, 0.9999], ["P", "2i", 0.0649, 0.2148, 0.1554], ["P", "2i", 0.4636, 0.6578, 0.6478], ["Se", "2i", 0.0088, 0.4596, 0.8848], ["Se", "2i", 0.0616, 0.2289, 0.529], ["Se", "2i", 0.0925, 0.0806, 0.2943], ["Se", "2i", 0.1534, 0.8667, 0.9257], ["Se", "2i", 0.2516, 0.5549, 0.3283], ["Se", "2i", 0.275, 0.4438, 0.6717], ["Se", "2i", 0.3191, 0.1395, 0.0716], ["Se", "2i", 0.4122, 0.8996, 0.7113], ["Se", "2i", 0.4393, 0.7597, 0.4997], ["Se", "2i", 0.4754, 0.612, 0.1003]], "relaxed_in": "r²SCAN+rVV10", "starting_structure": "a guess, made by putting other elements into another crystal's structure, and relaxing or resizing it with learned potentials"}, "values": {"mean_charges_e": {"Cu": 0.37, "Ti": 1.68, "P": 0.51, "Se": -0.51}, "charges_of_unlike_sites_e": {"Se1": -0.55, "Se2": -0.77, "Se3": -0.32, "Se4": -0.46, "Se5": -0.45, "Se6": -0.46, "Se7": -0.47, "Se8": -0.32, "Se9": -0.54, "Se10": -0.78}, "mean_basin_volumes_Å3": {"Cu": 14.1, "Ti": 9.7, "P": 14.9, "Se": 30.2}}, "ground_state": {"method": "r²SCAN+rVV10", "program": "our DFT code", "energy_above_hull_meV_per_atom": 0, "magnetic_order": "none"}, "run_times": {"this_property": ["Our DFT code, r²SCAN+rVV10 single point with Bader charges (32 atoms, 60 k-points): 78 s on 16 vCPUs (AMD EPYC)."]}}